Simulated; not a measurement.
{"property": "local vibrational modes of a defect", "host": "monoclinic HfO₂", "formula": "HfO2", "defect": "Si on a site of Hf paired with W on a site of Hf", "symbol": "Si_Hf–W_Hf", "charge": "+2", "space_group_of_the_host": "P2_1/c", "series": ["Local modes of Si on a site of Hf paired with another defect, in monoclinic HfO₂", "Local modes of Si_Hf–W_Hf in monoclinic HfO₂, by charge", "Local modes of Si_Hf–W_Hf(+2) across hosts"], "method": "Every value is calculated by DFT, and not measured, in the plane-wave PAW program VASP 6.6.1, and is in the meta-GGA r²SCAN unless it's under another method's name. The cell has 96 sites, on the lattice of r²SCAN in our DFT code, with one mean-value k-point, a cutoff of 500 eV and the PAW files Hf_sv_GW, O_GW_new, Si and W_sv_GW. Its charge has a uniform background, and its forces no correction for that. Each run began with a rough one in PBEsol, from neutral atoms, whose mismatch in charge can set off a BRMIX warning there. The form and spin that it starts from were the lowest at this charge in HSE06, in a search of many sites, shapes and spins in our DFT code, on an earlier build, in which this charge is stable for some Fermi levels. That leaves out states whose carrier spreads into the host's bands. Such a search misses a lower form in about 4% of cases. r²SCAN relaxed that start, and moved the light atom (Si#1) by ±0.02 Å along three axes. The other force constants began as the perfect supercell's in r²SCAN, with guessed springs for new bonds. Those that a local mode needs were then calculated, by further moves along it, until at least 95% of it lay along calculated moves. That analysis is by our own code. To compare methods, the screened hybrid HSE06 and the GGAs PBEsol and RPBE were each set to relax the defect in that cell, and to move it there along the highest of those modes, up to three (only the highest of a degenerate set), allowing for a small change in their shape. All keep that one lattice. Each method's own would change its values. There is no dispersion term, spin–orbit coupling, temperature or zero-point expansion of the lattice.", "lab_check": "For modes of heavier atoms, r²SCAN passed a check against 45 measured lines in semiconductors, with none in an oxide. It found no mode for one. Its harmonic values of the rest were 2.0% off on average and 9% at worst, and its changes between defects in one host were 8% off, with the right sign in 269 of the 270 that were over 3%. HSE06 was about 2% off, and PBEsol and RPBE 3 to 4% too low. Over both H and heavier atoms, 45 isotope shifts were 4.6% off. Most of the measured lines were read in abstracts, reviews and tables, and no mode in a gap of the host's bands was among them.", "known_error": "In 95 defects in oxides, nitrides and other crystals with wide gaps, a cell of about twice this size changed local modes by 0.5% on average and 2.6% at most, but for one that relaxed otherwise. A 2×2×2 k-mesh changed those of about 120 defects by 0.2% on average and 3% at most. Harder PAW files at 950 eV changed 115 defects' modes by 0.5% on average and 7% at most. Moving every atom changed three defects' by at most 0.2%. A mode near a band's edge can count as local in one cell and not in another, and one can be missed if it's weakly localised, above all in a gap, or if it lies mostly on a displaced neighbour. Under 1,000 cm⁻¹ HSE06's values, which come from its forces, are now and then rough. ", "definitions": "A local mode here lies outside the perfect crystal's phonon bands (over 1% above their top, or in a gap and 2.5% clear of them), and has at least 30% of its kinetic energy on the light atoms and their neighbours. The defect's other atoms may have modes of their own, which are given apart, and only where they were calculated and lie over 2% above the bands. The point group is that of the atoms within about 3 Å of the defect, to 0.05 Å. Modes that it makes degenerate are given as one, at their mean, since the cell's shape and its k-points can split them, and can lower the point group too. Wavenumbers are harmonic unless they're called anharmonic, and are for each element's commonest isotope. Whether a mode shows in infrared absorption or Raman scattering isn't calculated. A light atom's force constants and own wavenumbers are with every other atom held, along its three principal axes, and aren't lines of a spectrum. Its quartiles are those of the wavenumbers among which its kinetic energy along that axis is shared once all atoms move. Inside the host's bands these are rough, since they rest mostly on the perfect crystal's force constants, and are no sharp lines. A small v is a vacancy.", "structure_in_r²SCAN": {"shape": "One Si lies 0.55 Å from a 7-fold site of Hf, with 4 O at 1.64 to 1.71 Å. One W lies on a 7-fold site of Hf, with 7 O at 1.86 to 2.21 Å. Those two atoms are 3.85 Å apart.", "point_group": "C1", "atoms_Å": {"Si#1": "0.000 0.000 0.000", "O#2": "1.257 -1.004 0.314", "O#3": "0.579 1.365 -0.742", "O#4": "-1.051 -0.878 -0.985", "O#5": "-0.001 0.603 1.603", "W#6": "-2.756 2.657 -0.373"}, "largest_force_left_eV/Å": 0.007}, "electrons_in_r²SCAN": {"net_spin_μB": 0, "least_gap_within_one_spin_at_the_k_point_eV": 3.11, "energies_of_other_net_spins_above_it_unrelaxed_eV": {"2 μB": 3.21}}, "top_of_the_host's_phonon_bands_in_r²SCAN": "820 cm⁻¹, from the force constants of a perfect cell of 144 sites. Those lack the long-range field of the longest longitudinal optical waves, which may lie higher, or in a gap. Without that field a gap among the optical bands can also close, and a mode in it then isn't listed.", "local_modes": [{"r²SCAN_wavenumber_cm⁻¹": 951, "degeneracy": 1, "lies": "16% above the host's phonon bands", "motion": "It mainly stretches O#2–Si#1.", "shares_of_its_kinetic_energy": {"O#2": 0.72, "Si#1": 0.19, "O#5": 0.04}, "moves_for_a_longest_of_1": {"Si#1": "-0.28 0.24 -0.13", "O#2": "0.74 -0.67 0.05", "O#5": "-0.06 0.12 0.19"}, "changes_of_bonds_with_those_moves": {"Si#1–O#2": 1.37, "Si#1–O#3": -0.13, "Si#1–O#4": -0.1, "Si#1–O#5": 0.26}, "isotopes_in_r²SCAN": [{"change": "³⁰Si in place of ²⁸Si at Si#1", "wavenumber_cm⁻¹": 945, "shift_cm⁻¹": -5.9}, {"change": "¹⁸O in place of ¹⁶O at O#2", "wavenumber_cm⁻¹": 913, "shift_cm⁻¹": -38.1}], "by_method_cm⁻¹": {"r²SCAN": 951, "HSE06": 952, "PBEsol": 921, "RPBE": 936}, "methods'_range_as_%_of_their_mean": 3.3}, {"r²SCAN_wavenumber_cm⁻¹": 870, "degeneracy": 1, "lies": "6% above the host's phonon bands", "motion": "It mainly stretches O#3–Si#1.", "shares_of_its_kinetic_energy": {"O#3": 0.59, "Si#1": 0.23, "O#5": 0.05}, "moves_for_a_longest_of_1": {"Si#1": "-0.14 -0.44 0.11", "O#2": "0.05 -0.05 -0.02", "O#3": "0.28 0.78 -0.56", "O#4": "0.04 0.06 0.02", "O#5": "-0.07 0.14 0.26"}, "changes_of_bonds_with_those_moves": {"Si#1–O#2": -0.11, "Si#1–O#3": 1.45, "Si#1–O#4": -0.32, "Si#1–O#5": 0.34}, "isotopes_in_r²SCAN": [{"change": "³⁰Si in place of ²⁸Si at Si#1", "wavenumber_cm⁻¹": 864, "shift_cm⁻¹": -6.6}, {"change": "¹⁸O in place of ¹⁶O at O#3", "wavenumber_cm⁻¹": 844, "shift_cm⁻¹": -26.9}], "by_method_cm⁻¹": {"r²SCAN": 870, "HSE06": 877, "PBEsol": 839, "RPBE": 844}, "methods'_range_as_%_of_their_mean": 4.4}], "light_atoms_in_r²SCAN": [{"atom": "Si#1", "neighbours_Å": {"O#2": 1.639, "O#3": 1.658, "O#4": 1.687, "O#5": 1.712}, "principal_axes": [{"axis": "0.62 -0.51 0.60", "force_constant_eV/Å²": 41.9, "own_wavenumber_cm⁻¹": 638, "quartiles_cm⁻¹": [380, 560, 800]}, {"axis": "0.38 0.86 0.33", "force_constant_eV/Å²": 37.7, "own_wavenumber_cm⁻¹": 605, "quartiles_cm⁻¹": [330, 540, 780]}, {"axis": "0.69 -0.02 -0.73", "force_constant_eV/Å²": 26.8, "own_wavenumber_cm⁻¹": 511, "quartiles_cm⁻¹": [270, 420, 640]}]}], "bonds_by_method_Å": {"mean from Si#1 to O#2, O#3 and O#4": {"r²SCAN": 1.661, "HSE06": 1.658, "PBEsol": 1.675, "RPBE": 1.674}}, "host_crystal": {"primitive_cell_Å": ["5.1136 0.0000 -0.0068", "0.0000 5.1816 0.0000", "-0.8647 0.0000 5.2237"], "supercell_matrices": {"96 sites": [[0, 0, -2], [2, 0, 1], [-1, -2, 0]]}}, "run_times": ["r²SCAN relaxation, force constants and local modes, in VASP, in the small cell (96 atoms): 5,768 s on 16 vCPUs (Intel Xeon).", "HSE06 relaxation and displacements, in VASP, in the small cell (96 atoms): 6,755 s on 32 vCPUs (Intel Xeon).", "PBEsol relaxation and displacements, in VASP, in the small cell (96 atoms): 1,102 s on 16 vCPUs (Intel Xeon).", "RPBE relaxation and displacements, in VASP, in the small cell (96 atoms): 1,230 s on 16 vCPUs (Intel Xeon).", "r²SCAN single point at another spin, in VASP, in the small cell (96 atoms): 294 s on 32 vCPUs (AMD EPYC)."]}